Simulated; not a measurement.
{"formula": "Sr7Al4Si9", "space_group": "Fmm2", "property": "orbital make-up of the electronic states", "method": {"name": "r²SCAN, with Löwdin's projections of the states", "program": "our DFT code", "known_error": "In our tests on 61 crystals, our DFT code and VASP agreed within 0.05 eV on a centre and 1 point on a share nine times in ten, but another choice of orbitals often changes a share by 10 to 60% of itself, and typically moves a centre by 0.1 eV, or by 0.3 for an early metal's d and 0.7 for a metal's p."}, "notes": ["Our DFT code projects the states on free atoms' orbitals, made orthogonal by Löwdin's method, and our own script averages over energy, so counts and shares are approximate.", "A shell's centre is the mean energy of the middle 80% of its filled states, over all its element's atoms, and its marks are the means around their 10% and 90% points. Its count includes its share of the bonds, so a formally empty shell has one too.", "Energies are from the Fermi level, and states are counted down to −17 eV. A shell may have gaps between its marks, so its centre is a mean and needn't be a level. Weight in a distant band can pull a mark far out, and the centre too.", "Densities of states are of both spins, and are converged to about 5%, except beside narrow peaks and in dips. Those at the Fermi level are averaged over about 0.1 eV, so beside a steep edge they take in its tail.", "The rest of the states lies in shells that aren't named, such as most elements' outer s, or in no orbital, as between the atoms. Most metals' empty p shells aren't projected on, so their neighbours' counts and shares take in part of that weight.", "The empty d shell of Sr is projected on for the shares, and not for the counts.", "The d shell of Sr is wide enough to take in part of the neighbours' states, so its weight at the Fermi level can be too high."], "values": {"filled_shells": {"Al 3p": {"electrons_per_atom": 2.4, "centre_eV": -3.65, "lower_mark_eV": -8.9, "upper_mark_eV": -1.0}, "Si 3p": {"electrons_per_atom": 3.4, "centre_eV": -2.82, "lower_mark_eV": -6.3, "upper_mark_eV": -1.0}}, "states_at_the_fermi_level_per_eV_per_atom": 0.32, "mean_states_per_eV_per_atom_in_ranges_from_the_fermi_level": {"−1.5 to 0 eV": 0.32, "−0.3 to 0 eV": 0.33, "0 to 0.3 eV": 0.3, "0 to 1.5 eV": 0.37}, "shares_at_the_fermi_level_percent": {"Sr 4d": 48, "Si 3p": 28, "Al 3p": 11, "the rest": 13}, "states_at_the_fermi_level_per_eV_per_atom_of_its_element": {"Sr 4d": 0.44, "Al 3p": 0.18, "Si 3p": 0.2}}, "structure": {"cell": {"a": 9.813, "b": 24.914, "c": 8.251}, "sites": [["Sr", "4a", 0, 0, 0], ["Sr", "8b", 0.25, 0.25, 0.0713], ["Sr", "16e", 0.2238, 0.1016, 0.3289], ["Al", "8c", 0, 0.0626, 0.6292], ["Al", "8c", 0, 0.2011, 0.8268], ["Si", "4a", 0, 0, 0.3903], ["Si", "8c", 0, 0.1446, 0.0671], ["Si", "8c", 0, 0.1573, 0.5677], ["Si", "8c", 0, 0.2013, 0.31], ["Si", "8d", 0.1925, 0, 0.5962]], "relaxed_in": "r²SCAN", "starting_structure": "a guess, made by putting other elements into a known structure and scaling its cell"}, "ground_state": {"method": "r²SCAN", "program": "our DFT code", "energy_above_hull_meV_per_atom": 22, "magnetic_order": "none"}, "notes_on_the_results": {"notes": ["Within 1.5 eV of the Fermi level the density of states, per eV and atom and averaged over about 0.1 eV, is highest (0.65) at −1.35 eV. Within 1.5 eV of the Fermi level it is lowest (0.16) at −0.40 eV."]}, "run_times": {"this_property": ["Our DFT code, r²SCAN single point with density of states, 2 runs (20 atoms, 6×6×6 k-mesh, 11×11×11 k-mesh for the density of states): 2.4 to 2.6 min each on 16 vCPUs (AMD EPYC).", "Of these, the runs added for the analysis of the shells (methods run: r²SCAN) used 39 vCPU-minutes.", "Of these, the runs added for the analysis of the Fermi level (methods run: r²SCAN) used 41 vCPU-minutes.", "A calculation may also rest on runs that weren't added for it."]}}